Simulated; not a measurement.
{"title": "Ordered monolayers of R–COOH (R = octyl) on bare monoclinic ZrO₂(001)", "method": "Plane-wave PAW DFT in VASP 6.6.1, at 0 K with no vibrations. rev-vdW-DF2 relaxed the structures, and r²SCAN+rVV10, optB88-vdW and BEEF-vdW are single points on those. The three vdW-DFs use VASP's recommended PAW datasets at 500 eV, and r²SCAN+rVV10 harder ones at 600 eV. The single points have real-space projectors, a dipole correction and on a metal a finer mesh of k-points than the relaxations. Smearing is Gaussian, of 0.15 eV on a metal and otherwise 0.03, and energies are extrapolated to none. At each density, rigid molecules with extended chains were packed from random starts, the learned potential PET-MAD-S with D3 relaxed and varied the best of those, and DFT relaxed the lowest few. The free molecule is the lowest of up to four conformers, with its chain extended. A second search on the potential began from the lowest arrangements of the heads and their protons that it had found with ethyl tails.", "known_errors": "This kind of calculation missed our marks against measured monolayers, each of which was compared at its measured density, or else at the one with the lowest energy per molecule. For 33 layers the change of work function was off by 0.5 to 0.6 eV (69 to 87%, by the functional), mostly too negative, which is about as poor as guessing one value. Only 8 of those were measured from a clean face, and there rev-vdW-DF2 was off by 0.4 eV (56%). The tilts of 22 were off by 23° (109%), mostly too large. The thicknesses of 13 were off by 18%, and the densities of 18 by 19%, both mostly too small. The energies are unchecked. A second, harder search of 55 random layers found a packing over 0.1 eV lower for 3 of them, by up to 0.3 eV (16%). It moved their changes of work function, which depend strongly on the packing, by about 0.14 eV (12%) on average, and by up to 1.6 eV. Finer k-points moved 16 layers' energies by at most 0.02 eV (0.3% on average). The layer is a perfect crystal with at most three molecules in its cell, on a flat face. So small a cell can space the heads unevenly, which overstates a layer's crowding. A real layer has disordered chains, domains and pinholes, and may rebuild the face, as thiolates do on Cu, Ag and Au by binding adatoms. The search started from the stated form of the head, with acidic protons free to move, so another form may be lower. No barrier to forming the layer, or to its falling apart, was calculated. The energies leave out the entropy that a gas loses on binding, and any solvent, so they don't by themselves say which density forms. ", "face": {"name": "bare monoclinic ZrO₂(001)", "made": "The slab was cut from the bulk crystal, with 4 trilayers, of which the lowest is held. Its back is bare and relaxed. It keeps the lattice constants of r²SCAN+rVV10, and was relaxed again in each layer's own cell.", "reference": "In some cells the clean face takes another form, which in rev-vdW-DF2 lowers its energy by 0.14 eV per nm², and changes its work function by +0.34 eV. The energies and changes of work function all count from that form, whose gain per area and vacuum level are from runs in one such cell."}, "molecule": {"formula": "C₉H₁₈O₂", "smiles": "OC(=O)CCCCCCCC", "R": "octyl"}, "equation": "R–COOH → RCOO* + H*", "notation": "* marks what is on the face, and a negative energy is downhill from the clean face and the gas. The H* is on one of the face's anions. A tilt is from the face's normal, and the thickness runs from the clean face's highest atom to each molecule's highest, both other than H, and is averaged over the cell's molecules. The change of work function is that of the vacuum level over the face, against that under the slab. It leaves out band bending.", "layers": [{"molecules_per_nm²": 3.73, "area_per_molecule_Å²": 26.8, "molecules_in_the_cell": 1, "k_points": "3×3", "energy_of_the_equation_per_molecule_eV": {"rev-vdW-DF2": -2.78, "r²SCAN+rVV10": -3.02, "optB88-vdW": -3.2, "BEEF-vdW": -2.13}, "energy_per_area_in_rev-vdW-DF2_eV_per_nm²": -10.4, "change_of_work_function_eV": {"rev-vdW-DF2": -2.0, "r²SCAN+rVV10": -2.06, "optB88-vdW": -2.01, "BEEF-vdW": -1.95}, "tilt_of_each_tail_degrees": [50], "thickness_Å": 8.3, "gauche_bonds_within_the_cell's_tails": 0, "each_molecule's_bonds_to_the_face_Å": ["O–Zr 2.27, O–Zr 2.33, O–Zr 2.50"], "packings_relaxed_with_the_potential": 233, "DFT's_other_packings_above_it_eV_per_molecule": [0.02, 0.09], "notes_on_the_results": {"doubts": ["One of the face's O has moved by 0.8 Å under the layer, and the values include that change of the face."]}}, {"molecules_per_nm²": 2.48, "area_per_molecule_Å²": 40.2, "molecules_in_the_cell": 2, "k_points": "2×3", "energy_of_the_equation_per_molecule_eV": {"rev-vdW-DF2": -2.88, "r²SCAN+rVV10": -3.12, "optB88-vdW": -3.26, "BEEF-vdW": -2.37}, "energy_per_area_in_rev-vdW-DF2_eV_per_nm²": -7.2, "change_of_work_function_eV": {"rev-vdW-DF2": -1.76, "r²SCAN+rVV10": -1.79, "optB88-vdW": -1.76, "BEEF-vdW": -1.71}, "tilt_of_each_tail_degrees": [71, 53], "thickness_Å": 6.4, "gauche_bonds_within_the_cell's_tails": 0, "each_molecule's_bonds_to_the_face_Å": ["O–Zr 2.11, O–Zr 2.35", "O–Zr 2.11, O–Zr 2.29"], "packings_relaxed_with_the_potential": 420, "DFT's_other_packings_above_it_eV_per_molecule": [0.04, 0.06, 0.12, 0.27], "notes_on_the_results": {"doubts": ["One of the face's O has moved by 2.1 Å under the layer, and the values include that change of the face."]}}], "between_the_densities": {"molecules_per_nm²_with_the_lowest_energy_per_molecule": {"rev-vdW-DF2": 2.48, "r²SCAN+rVV10": 2.48, "optB88-vdW": 2.48, "BEEF-vdW": 2.48}, "one_density_is_within_0.05_eV_of_the_lowest_in_every_method": true, "energy_of_each_added_molecule_eV": {"from 2.48 to 3.73 per nm²": {"rev-vdW-DF2": -2.6, "r²SCAN+rVV10": -2.8, "optB88-vdW": -3.1, "BEEF-vdW": -1.6}}, "note": "An added molecule's energy is a small difference between two layers, which magnifies their errors several times."}, "structure_of_one_layer": {"molecules_per_nm²": 3.73, "cell_Å": [[5.128, 0.0, 0.0], [0.0, 5.232, 0.0], [0.0, 0.0, 42.0]], "atoms_Å": ["O 4.07 3.73 1.00 held", "O 1.31 1.07 1.24 held", "Zr 2.83 5.00 1.90 held", "Zr 0.12 2.43 2.08 held", "O 1.55 3.73 2.69 held", "O 3.70 1.30 2.99 held", "O 3.97 3.98 3.60", "O 0.93 1.58 4.00", "Zr 2.51 2.83 4.51", "Zr 4.82 0.21 4.84", "O 1.26 4.19 5.34", "O 3.25 1.31 5.78", "O 3.65 3.88 6.21", "O 0.49 0.99 6.71", "Zr 2.12 4.99 7.18", "Zr 4.38 2.39 7.51", "O 0.89 3.58 7.99", "O 2.85 1.31 8.45", "O 3.24 3.98 8.87", "O 0.07 1.57 9.37", "Zr 1.69 2.76 9.85", "Zr 4.04 0.16 10.20", "O 0.54 4.22 10.67", "O 2.22 0.95 10.99", "O 3.20 3.39 11.44", "C 4.03 2.75 12.22", "O 4.49 1.60 11.98", "C 4.42 3.45 13.49", "C 3.26 3.50 14.49", "C 2.76 2.12 14.93", "C 1.81 2.20 16.13", "C 1.24 0.85 16.55", "C 0.28 0.94 17.74", "C -0.24 -0.41 18.22", "C -1.23 -0.31 19.38", "H 5.28 2.92 13.92", "H 4.74 4.48 13.24", "H 3.60 4.07 15.37", "H 2.43 4.09 14.05", "H 3.63 1.48 15.18", "H 2.26 1.62 14.08", "H 0.98 2.90 15.91", "H 2.35 2.65 16.99", "H 0.72 0.39 15.69", "H 2.07 0.16 16.81", "H 0.79 1.45 18.59", "H -0.57 1.59 17.47", "H -0.72 -0.93 17.37", "H 0.62 -1.05 18.51", "H -2.10 0.30 19.10", "H -0.75 0.16 20.25", "H -1.59 -1.30 19.69", "H 1.52 0.22 10.99"]}, "run_times": ["rev-vdW-DF2 relaxation of a molecule in VASP, with the learned potential PET-MAD-S choosing the steps, 2 runs (29 atoms): 282 to 550 s each on 32 vCPUs (AMD EPYC, Intel Xeon).", "single points of a molecule in VASP, in rev-vdW-DF2, optB88-vdW, BEEF-vdW (29 atoms): 417 s on 32 vCPUs (AMD EPYC).", "single points of a molecule in VASP, in r²SCAN+rVV10 (29 atoms): 352 s on 32 vCPUs (AMD EPYC).", "search over packings with the learned potential PET-MAD-S and D3, 6 runs (35 to 53 atoms): 133 to 322 s each on 16 vCPUs (AMD EPYC, Intel Xeon).", "rev-vdW-DF2 relaxation in VASP, with the learned potential PET-MAD-S choosing the steps, 10 runs (53 to 130 atoms): 302 to 2,169 s each on 32 vCPUs (AMD EPYC, Intel Xeon).", "rev-vdW-DF2 relaxation in VASP, with the learned potential PET-MAD-S choosing the steps, 2 runs (24 atoms): 339 to 510 s each on 16 vCPUs (AMD EPYC).", "single points in VASP, in rev-vdW-DF2, optB88-vdW, BEEF-vdW, 3 runs (53 to 130 atoms): 783 to 1,113 s each on 32 vCPUs (Intel Xeon).", "single points in VASP, in r²SCAN+rVV10, 4 runs (24 to 130 atoms): 274 to 4,103 s each on 32 vCPUs (AMD EPYC, Intel Xeon).", "single points in VASP, in rev-vdW-DF2, with spin, 2 runs (53 to 130 atoms): 181 to 1,084 s each on 32 vCPUs (Intel Xeon).", "single points in VASP, in rev-vdW-DF2, optB88-vdW, BEEF-vdW (24 atoms): 311 s on 16 vCPUs (AMD EPYC).", "search over packings with the learned potential PET-MAD-S and D3, 7 runs (94 to 130 atoms): 687 to 1,474 s each on 32 vCPUs (AMD EPYC, Intel Xeon)."]}